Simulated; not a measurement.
{"property": "segregation of a dopant, solute or vacancy to a planar fault", "host": "NiAl", "host_structure": "B2", "fault": "antiphase boundary on (1 1 2), with a shift of 1/2[1 1 -1]", "guest": "Zr on a site of Al", "series": ["Guests on sites of Al at the antiphase boundary on (1 1 2), with a shift of 1/2[1 1 -1] in B2 NiAl"], "definition": "A segregation energy is that of the cell with the guest at a site, less that with it at the reference, 12.3 Å from the fault's middle. A negative one means that the fault binds the guest.", "method": "r²SCAN, with plane waves and PAW, in a fixed periodic cell of 168 sites, in which the faults lie 25 Å apart and the guest 8.1 Å from its images. The learned potential PET-MAD, which knows no charge, relaxed 15 starts, with the guest or its neighbours pushed off each site. r²SCAN relaxed every atom, from each ideal site, keeping each start's symmetry. The plane waves faded out smoothly about a cutoff of 480 eV, with Gaussian smearing of 0.2 eV, and energies are taken to zero width. It was relaxed on 3×3×1 k-points, and its energy is on 9×7×2. The DFT code's search for lower electronic states ran on each final structure, on the coarser mesh, and included magnetic ones. PBEsol and RPBE repeated the main sites as single points on r²SCAN's structures, at 360 and 360 eV. The structures were scaled by 0.999 for PBEsol and 1.018 for RPBE, which brings the pure host to that functional's own volume. There is no spin–orbit coupling, and no vibration or temperature. Neighbours are listed out to 3.03 Å, or to 1.22 times the nearest one's distance if that is more.", "known_errors": "These segregation energies haven't been checked against measurements. Wider or longer cells, or denser k-meshes, moved the energies of ten substitutional solutes in nonmagnetic elemental metals by 0.005 eV (5%) on average, and at most by 0.02. Larger cells weren't tried in compounds. A search with three times the starts and no symmetry changed one of 13 cases drawn at random, none of them an interstitial, by over 0.01 eV. That was Ni in TiN, by 0.06, which can leave its site in several directions. A metal's expansion is an estimate, corrected by the finer mesh's stress and a guessed stiffness, and can differ by 0.05 Å from its relaxed structure's.", "segregation_energy_on_the_site_nearest_the_fault's_middle_eV": {"r2SCAN": -0.432, "PBEsol": -0.415, "RPBE": -0.4}, "agreement": "The methods agree on the sign. They span 0.032, or 8% of their mean size.", "sites": [{"height_ang": -0.64, "segregation_energy_eV": {"r2SCAN": -0.432, "PBEsol": -0.415, "RPBE": -0.4}, "r2SCAN": {"without_the_guest": {"neighbours_ang": "2 Ni at 2.422, 1 Ni at 2.462, 1 Ni at 2.471, 1 Ni at 2.496, 1 Al at 2.655, 2 Al at 2.712, 2 Ni at 2.738, 1 Al at 2.740, 2 Al at 3.000", "bader_charge_e": 1.58}, "neighbours_ang": "1 Ni at 2.542, 2 Ni at 2.548, 1 Ni at 2.567, 1 Ni at 2.598, 1 Al at 2.711, 2 Ni at 2.723, 2 Al at 2.814, 1 Al at 2.895, 2 Al at 3.036, 1 Ni at 3.093", "move_off_the_site_ang": 0.1, "bader_charge_e": 1.37, "segregation_on_the_coarser_mesh_eV": -0.454}}, {"height_ang": -1.78, "segregation_energy_eV": {"r2SCAN": -0.417, "PBEsol": -0.401, "RPBE": -0.375}, "r2SCAN": {"without_the_guest": {"neighbours_ang": "1 Ni at 2.448, 3 Ni at 2.457, 2 Ni at 2.483, 1 Ni at 2.513, 1 Al at 2.655, 2 Al at 2.797, 1 Al at 2.883, 1 Ni at 2.982, 2 Al at 3.000", "bader_charge_e": 1.8}, "neighbours_ang": "1 Ni at 2.547, 2 Ni at 2.558, 1 Ni at 2.577, 1 Ni at 2.595, 2 Ni at 2.612, 1 Al at 2.717, 1 Ni at 2.835, 2 Al at 2.897, 2 Al at 3.006, 1 Al at 3.043", "move_off_the_site_ang": 0.14, "bader_charge_e": 1.42, "segregation_on_the_coarser_mesh_eV": -0.437}}, {"height_ang": -2.92, "segregation_energy_eV": {"r2SCAN": -0.017}, "r2SCAN": {"without_the_guest": {"neighbours_ang": "1 Ni at 2.468, 4 Ni at 2.478, 2 Ni at 2.495, 1 Ni at 2.602, 1 Al at 2.740, 2 Al at 2.797, 1 Al at 2.849, 2 Al at 2.888", "bader_charge_e": 1.93}, "neighbours_ang": "3 Ni at 2.537, 1 Ni at 2.549, 2 Ni at 2.564, 1 Ni at 2.577, 1 Ni at 2.628, 1 Al at 2.851, 2 Al at 2.870, 3 Al at 2.933", "move_off_the_site_ang": 0.01, "segregation_on_the_coarser_mesh_eV": -0.025}}, {"height_ang": -11.12, "segregation_energy_eV": {"r2SCAN": 0.007}, "r2SCAN": {"without_the_guest": {"neighbours_ang": "8 Ni at 2.481, 6 Al at 2.863", "bader_charge_e": 1.94}, "neighbours_ang": "2 Ni at 2.545, 4 Ni at 2.560, 2 Ni at 2.564, 4 Al at 2.917, 2 Al at 2.935", "move_off_the_site_ang": 0.01, "bader_charge_e": 1.47, "segregation_on_the_coarser_mesh_eV": -0.001}}, {"height_ang": -12.29, "role": "the reference", "stands_at_eV": 0.0, "r2SCAN": {"without_the_guest": {"neighbours_ang": "8 Ni at 2.481, 6 Al at 2.863", "bader_charge_e": 1.94}, "neighbours_ang": "2 Ni at 2.546, 6 Ni at 2.563, 4 Al at 2.917, 2 Al at 2.935", "move_off_the_site_ang": 0.0, "bader_charge_e": 1.47}}], "relaxation_volume_at_the_reference_from_the_cell's_pressure_r2SCAN_ang3": 10.4, "clean_fault_r2SCAN": {"energy_mJ_per_m2": 826, "expansion_along_the_normal_ang": 0.14, "volume_for_each_site_ang3": 11.81}, "perfect_crystal_r2SCAN": {"space_group": "Pm-3m (221)", "unstrained_cell_to_which_the_indices_refer": {"a_ang": 2.864, "b_ang": 2.864, "c_ang": 2.864, "alpha": 90.0, "beta": 90.0, "gamma": 90.0}, "bulk_modulus_at_fixed_shape_and_sites_GPa": 176}, "structures_r2SCAN": {"about": "The atoms are those nearest the guest, in Å from it, with z along the fault's normal.", "cell_ang": [[8.1, 0.0, 0.0], [0.0, 9.921, 0.0], [-2.025, -2.5, 24.695]], "at_a_height_of_-0.64_ang": ["Zr 0.000 0.000 0.000", "Ni 0.003 2.542 0.032", "Ni 2.063 -0.668 -1.336", "Ni -2.066 -0.667 -1.335", "Ni 0.001 -2.567 0.007", "Ni 0.000 0.965 -2.412", "Al -0.002 -0.658 2.630", "Ni 2.062 -1.278 1.232", "Ni -2.065 -1.282 1.232", "Al -2.115 1.255 1.365", "Al 2.114 1.259 1.365", "Al -0.001 -1.542 -2.450", "Al 2.037 1.876 -1.242", "Al -2.037 1.878 -1.240", "Ni -0.001 1.830 2.493", "Al -2.025 -3.090 -1.275", "Al 2.023 -3.091 -1.277", "Ni -0.001 -3.068 2.483", "Al 4.048 0.021 -0.117", "Al 2.025 0.171 -3.594", "Al -2.026 0.172 -3.594", "Ni 2.040 0.266 3.615", "Ni -2.043 0.266 3.616", "Al -0.001 3.431 -2.393", "Ni -2.017 3.715 1.198", "Ni 2.018 3.719 1.199", "Al 2.024 -3.751 1.311", "Al -2.024 -3.753 1.311"], "at_the_reference": ["Zr 0.000 0.000 0.000", "Ni 0.000 2.546 0.002", "Ni 0.000 -2.546 -0.002", "Ni -2.082 0.859 1.222", "Ni 2.082 -0.859 -1.222", "Ni 0.000 0.837 -2.422", "Ni -2.083 -0.861 -1.221", "Ni 2.083 0.861 1.221", "Ni 0.000 -0.837 2.422", "Al -2.065 -1.677 1.198", "Al -2.065 1.676 -1.198", "Al 2.065 -1.676 1.198", "Al 2.065 1.677 -1.198", "Al -0.001 -1.695 -2.397", "Al 0.001 1.695 2.397", "Al -0.001 3.292 -2.353", "Al 0.001 -3.292 2.353", "Al 4.050 0.000 0.000", "Al -2.022 3.316 1.181", "Al 2.022 -3.316 -1.181", "Al -2.023 -3.317 -1.181", "Al 2.023 3.317 1.181", "Al -2.022 0.018 3.537", "Al -2.023 -0.018 -3.536", "Al 2.023 0.018 3.536", "Al 2.022 -0.018 -3.537"]}, "run_times": ["r²SCAN relaxation of the perfect crystal, in the DFT code (2 atoms): 16 s on 8 vCPUs (AMD EPYC).", "a search of a boundary's structures on the learned potential PET-MAD (42 atoms): 54 s on 16 vCPUs (AMD EPYC).", "r²SCAN relaxation of a fault, with single points of it and of the perfect crystal, in the DFT code (42 atoms): 952 s on 16 vCPUs (AMD EPYC).", "a search of a guest's sites and forms on the learned potential PET-MAD (168 atoms): 51 s on 16 vCPUs (AMD EPYC).", "r²SCAN runs of the wide cell without a guest, in the DFT code, 2 runs (168 atoms): 805 to 966 s each on 16 vCPUs (Intel Xeon, Intel Xeon 6975P-C).", "r²SCAN relaxation and single point of a guest at one site, in the DFT code, 5 runs (168 atoms): 530 to 1,827 s each on 32 vCPUs (AMD EPYC, AMD EPYC 9755).", "PBEsol search for the perfect crystal's volume, in the DFT code (2 atoms): 5 s on 8 vCPUs (AMD EPYC).", "PBEsol single points on r²SCAN's structures, in the DFT code, 3 runs (168 atoms): 369 to 2,148 s each on 16 vCPUs (AMD EPYC, Intel Xeon, Intel Xeon Platinum 8488C).", "RPBE search for the perfect crystal's volume, in the DFT code (2 atoms): 7 s on 8 vCPUs (AMD EPYC).", "RPBE single points on r²SCAN's structures, in the DFT code (168 atoms): 784 s on 16 vCPUs (Intel Xeon).", "RPBE single points on r²SCAN's structures, in the DFT code, 2 runs (168 atoms): 28 to 29 s each on one H100."]}